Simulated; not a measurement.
{"material": "P-4m2 AlInP₂(001) [zincblende (100)] on P2₁/m HfSe₃(001)", "family": "junctions of semiconductors and insulators", "design": {"substrate": "HfSe3", "film": "AlInP2", "fit": 1}, "method": "One abrupt interface between two stoichiometric slabs in vacuum, at 0 K, with the film strained to the substrate. Indices are on the axes of each space group's standard setting. Each crystal was relaxed beforehand in r²SCAN+rVV10 in VASP. The learned potential PET-MAD ranked its faces and endings, and with D3 chose the arrangement, and but for magnetic metals and some other magnets set the film's thinning and inner displacements and each slab's far face, which DFT holds as they are. r²SCAN+rVV10 in our DFT code (PAW, 480 eV, dipole correction) relaxed up to 6 Å on each side of the interface, and the same atoms of each slab alone, for up to three pairs of endings. The values are those of the pair with the highest work of separation less the cost of its two cuts, which is the potential's less what the bare slabs gain in DFT. Band edges are those of the unstrained bulk crystals in HSE06, plus any spin–orbit shift from r²SCAN in VASP, lined up by the atoms' potentials in each slab's middle, and followed to the interface along any field there.", "check_against_measurements": {"summary": "The valence offsets were compared with published measurements on 103 pairs, whatever face was measured, and the conduction offsets on 40, many of them derived from measured gaps. They were 0.91 and 0.93 eV off (root mean square). Half of the valence offsets were within 0.38 eV, but 19 missed by over 1 eV, and the worst by 3.9 eV. Sorted afterwards, those with a face that is said to be made neutral by a partly filled plane, or with a warning of a field, did no better than predicting no change, and those with a gap of over 6 eV were about 1.2 eV off. The work and the dipole are unchecked. About a fifth of the library was added after this comparison: most of its magnets, ordered alloys and semimetals, every crystal of over 24 atoms, and those with Pr, Nd or a noble gas.", "properties": {"valence offset": {"bar": "missed, with a mean error in a change of 0.92 eV, against a bar of 0.35 and 1.76 for predicting no change", "least_change_taken_as_resolved": "0.95 eV"}, "conduction offset": {"bar": "missed, with a mean error in a change of 0.70 eV, against a bar of 0.35 and 1.42 for predicting no change", "least_change_taken_as_resolved": "0.95 eV"}}}, "warnings": ["Under this face, AlInP₂'s ordered cell has planes with unlike shares of In and Al, where a random alloy's are alike. So its bare levels and the values belong to this ordering and ending, and needn't be the alloy's.", "AlInP₂ is a small ordered cell, which stands for a crystal whose mixed atoms are usually disordered. Its gap and band edges may differ from a random one's by a few tenths of an eV.", "Nothing tests how far the two crystals would react in time, or whether this interface could be grown. Other faces, endings or oxygen contents can give very different values."], "caution": "Some of these results are doubtful; see the notes after them.", "substrate": {"formula": "HfSe3", "space_group": "P2_1/m", "lattice_lengths_A": [5.377, 3.723, 9.495], "face": "(001)", "cells_in_the_ending": 1, "outer_planes_before_relaxing": "Se₂, Hf at 1.6 Å, Se at 2.6 Å", "on_the_relaxed_bare_face": "each element's outermost atom lies at a depth of 0.0 Å for Se and 1.6 Å for Hf", "hse06_gap_eV": 0.83, "r2scan_rvv10_gap_without_spin_orbit_coupling_eV": 0.45, "spin_orbit_coupling_included": true, "bare_ionisation_energy_eV": 5.65, "bare_electron_affinity_eV": 4.82}, "film": {"formula": "AlInP2", "space_group": "P-4m2", "lattice_lengths_A": [4.0, 4.0, 5.688], "face": "(001)", "cells_in_the_ending": 2, "outer_planes_before_relaxing": "In, P₂ at 1.5 Å, Al₂ at 2.8 Å", "on_the_relaxed_bare_face": "each element's outermost atom lies at a depth of 0.0 Å for In, 2.3 Å for P and 3.7 Å for Al", "note": "The lattice lengths are the unstrained crystal's, and the bare levels the strained film's.", "hse06_gap_eV": 2.19, "r2scan_rvv10_gap_without_spin_orbit_coupling_eV": 1.84, "spin_orbit_coupling_included": true, "bare_ionisation_energy_eV": 4.98, "bare_electron_affinity_eV": 2.79}, "fit": "4 cells of AlInP₂(001) on 3 of HfSe₃(001), with [1-10] along [100], in 60.1 Å² and 136 atoms; the film is strained by −1.3% and −5.0% in the plane and +3.4% along its normal", "values": {"valence_offset_eV": 0.13, "conduction_offset_eV": 1.49, "work_of_separation_J_per_m2": 0.35, "shortest_distance_across_A": 2.73, "interface_dipole_eV": -0.54, "alignment": "between types I and II, as the two valence edges are nearly level"}, "standard_errors": {}, "definitions": {"valence_offset_eV": "The film's valence edge less the substrate's.", "conduction_offset_eV": "The film's conduction edge less the substrate's.", "work_of_separation_J_per_m2": "The energy to part the interface into two relaxed slabs, with the film still strained.", "shortest_distance_across_A": "The shortest distance between an atom of the substrate and one of the film.", "interface_dipole_eV": "How far joining raises the film's levels against the substrate's, from where a common vacuum level puts them."}, "search": ["the learned potential PET-MAD, with D3's dispersion, relaxed 32 placings, and has a work of separation of 0.53 J/m² for this one", "HfSe₃ ends, before relaxing and in one cell of its face, in Se₂, Hf at 1.6 Å, Se at 2.6 Å", "AlInP₂(001) is made neutral by a partly filled outer plane, and ends, before relaxing and in 2 cells of its face, in In, P₂ at 1.5 Å, Al₂ at 2.8 Å", "AlInP₂'s indices are on its ordered cell's axes, and its (001) is the (100) face of its parent zincblende"], "other_endings": [], "bonding": "shortest distance across 2.73 Å (In–Se, the film's atom first); contacts within 1.17 times their covalent radii and 0.7 Å of both atoms' shortest: In–Se 3.3 per nm² at 2.73–2.74 Å", "structure": {"cell_A": [[0.0, 5.377, 0.0], [-11.169, 0.0, 0.0], [0.0, 0.0, 64.0]], "symbols": "Se Se Hf Se Se Hf Se Se Se Se Hf Se Se Hf Se Se Se Se Hf Se Se Hf Se Se Se Se Hf Se Se Hf Se Se Se Se Hf Se Se Hf Se Se Se Se Hf Se Se Hf Se Se Se Se Hf Se Se Hf Se Se Se Se Hf Se Se Hf Se Se Se Se Hf Se Se Hf Se Se In P P Al Al P P In In P P Al Al P P In In P P Al Al P P In In P P Al Al P P In In P P Al Al P P In In P P Al Al P P In In P P Al Al P P In In P P Al Al P P In", "substrate_atoms": 72, "positions_from_the_learned_potential_A": [[-6.51, 5.16, 7.36], [-6.52, 2.14, 7.38], [-4.66, 0.96, 8.98], [-4.65, 3.65, 9.97], [-6.52, 0.96, 10.95], [-6.52, 3.65, 11.94], [-4.65, 2.45, 13.53], [-4.65, 4.82, 13.56], [-6.52, 1.01, 16.78], [-6.52, 3.38, 16.81], [-4.65, 2.18, 18.41], [-4.65, 4.88, 19.38], [-6.52, 2.18, 20.37], [-6.52, 4.88, 21.35], [-4.65, 3.68, 22.95], [-4.65, 0.67, 22.98], [-6.52, 2.24, 26.19], [-6.52, 4.61, 26.22], [-4.65, 3.42, 27.82], [-4.65, 0.72, 28.8], [-6.5, 3.4, 29.77], [-6.51, 0.7, 30.78], [-4.64, 4.86, 32.31], [-4.66, 1.83, 32.47], [-2.79, 5.16, 7.36], [-2.8, 2.14, 7.38], [-0.93, 0.96, 8.98], [-0.93, 3.65, 9.97], [-2.79, 0.96, 10.95], [-2.79, 3.65, 11.94], [-0.93, 2.45, 13.53], [-0.93, 4.82, 13.56], [-2.79, 1.01, 16.78], [-2.79, 3.38, 16.81], [-0.93, 2.18, 18.41], [-0.93, 4.88, 19.38], [-2.79, 2.18, 20.37], [-2.79, 4.88, 21.35], [-0.93, 3.68, 22.95], [-0.93, 0.67, 22.98], [-2.79, 2.24, 26.19], [-2.79, 4.61, 26.22], [-0.93, 3.42, 27.82], [-0.9, 0.73, 28.83], [-2.81, 3.41, 29.77], [-2.79, 0.73, 30.78], [-0.96, 4.86, 32.34], [-0.96, 2.17, 32.34], [-10.24, 5.16, 7.36], [-10.24, 2.14, 7.38], [-8.38, 0.96, 8.98], [-8.38, 3.65, 9.97], [-10.24, 0.96, 10.95], [-10.24, 3.65, 11.94], [-8.38, 2.45, 13.53], [-8.38, 4.82, 13.56], [-10.24, 1.01, 16.78], [-10.24, 3.38, 16.81], [-8.38, 2.18, 18.41], [-8.38, 4.88, 19.38], [-10.24, 2.18, 20.37], [-10.24, 4.88, 21.35], [-8.38, 3.68, 22.95], [-8.38, 0.67, 22.98], [-10.24, 2.24, 26.19], [-10.24, 4.61, 26.22], [-8.38, 3.42, 27.82], [-8.4, 0.72, 28.83], [-10.24, 3.41, 29.79], [-10.23, 0.72, 30.86], [-8.36, 4.83, 32.37], [-8.32, 2.14, 32.3], [-4.71, 4.38, 56.64], [-0.8, 2.75, 56.27], [-3.04, 0.64, 56.27], [-4.71, 1.69, 54.86], [-1.92, 4.39, 54.88], [-3.33, 3.06, 53.5], [-0.51, 0.33, 53.5], [-4.71, 4.38, 51.91], [-1.92, 1.69, 51.91], [-0.52, 3.03, 50.32], [-3.32, 0.34, 50.32], [-4.71, 1.69, 48.97], [-1.92, 4.38, 48.97], [-3.32, 3.04, 47.63], [-0.52, 0.35, 47.63], [-4.71, 4.38, 46.03], [-1.92, 1.69, 46.03], [-0.52, 3.03, 44.44], [-3.32, 0.34, 44.44], [-4.71, 1.69, 43.09], [-1.92, 4.38, 43.09], [-3.32, 3.04, 41.75], [-0.52, 0.35, 41.75], [-4.71, 4.38, 40.1], [-1.94, 1.68, 40.14], [-0.56, 3.03, 38.59], [-3.33, 0.38, 38.52], [-4.7, 1.7, 37.08], [-1.92, 4.38, 37.19], [-3.48, 3.28, 35.75], [-0.25, 0.1, 35.92], [-1.69, 1.81, 34.94], [-10.29, 4.38, 56.64], [-6.38, 2.75, 56.27], [-8.63, 0.64, 56.27], [-10.3, 1.69, 54.86], [-7.5, 4.39, 54.88], [-8.91, 3.06, 53.5], [-6.1, 0.33, 53.5], [-10.3, 4.38, 51.91], [-7.51, 1.69, 51.91], [-6.11, 3.03, 50.32], [-8.9, 0.34, 50.32], [-10.3, 1.69, 48.97], [-7.5, 4.38, 48.97], [-8.9, 3.04, 47.63], [-6.11, 0.35, 47.63], [-10.3, 4.38, 46.03], [-7.51, 1.69, 46.03], [-6.11, 3.03, 44.44], [-8.9, 0.34, 44.44], [-10.3, 1.69, 43.09], [-7.5, 4.38, 43.09], [-8.9, 3.04, 41.75], [-6.11, 0.35, 41.75], [-10.29, 4.38, 40.12], [-7.47, 1.72, 40.14], [-6.09, 3.02, 38.51], [-8.86, 0.37, 38.59], [-10.29, 1.69, 37.25], [-7.5, 4.39, 37.18], [-9.18, 3.29, 35.9], [-5.94, 0.12, 35.75], [-7.68, 1.64, 34.91]], "relaxed_positions_A": [[-6.51, 5.16, 7.36], [-6.52, 2.14, 7.38], [-4.66, 0.96, 8.98], [-4.65, 3.65, 9.97], [-6.52, 0.96, 10.95], [-6.52, 3.65, 11.94], [-4.65, 2.45, 13.53], [-4.65, 4.82, 13.56], [-6.52, 1.01, 16.78], [-6.52, 3.38, 16.81], [-4.65, 2.18, 18.41], [-4.65, 4.88, 19.38], [-6.52, 2.18, 20.37], [-6.52, 4.88, 21.35], [-4.65, 3.68, 22.95], [-4.65, 0.67, 22.98], [-6.52, 2.24, 26.19], [-6.52, 4.61, 26.22], [-4.65, 3.42, 27.82], [-4.65, 0.73, 28.81], [-6.5, 3.41, 29.77], [-6.52, 0.71, 30.78], [-4.65, 4.87, 32.32], [-4.67, 1.85, 32.47], [-2.79, 5.16, 7.36], [-2.8, 2.14, 7.38], [-0.93, 0.96, 8.98], [-0.93, 3.65, 9.97], [-2.79, 0.96, 10.95], [-2.79, 3.65, 11.94], [-0.93, 2.45, 13.53], [-0.93, 4.82, 13.56], [-2.79, 1.01, 16.78], [-2.79, 3.38, 16.81], [-0.93, 2.18, 18.41], [-0.93, 4.88, 19.38], [-2.79, 2.18, 20.37], [-2.79, 4.88, 21.35], [-0.93, 3.68, 22.95], [-0.93, 0.67, 22.98], [-2.79, 2.24, 26.19], [-2.79, 4.61, 26.22], [-0.93, 3.42, 27.82], [-0.92, 0.74, 28.83], [-2.8, 3.42, 29.78], [-2.79, 0.73, 30.78], [-0.95, 4.85, 32.32], [-0.94, 2.15, 32.33], [-10.24, 5.16, 7.36], [-10.24, 2.14, 7.38], [-8.38, 0.96, 8.98], [-8.38, 3.65, 9.97], [-10.24, 0.96, 10.95], [-10.24, 3.65, 11.94], [-8.38, 2.45, 13.53], [-8.38, 4.82, 13.56], [-10.24, 1.01, 16.78], [-10.24, 3.38, 16.81], [-8.38, 2.18, 18.41], [-8.38, 4.88, 19.38], [-10.24, 2.18, 20.37], [-10.24, 4.88, 21.35], [-8.38, 3.68, 22.95], [-8.38, 0.67, 22.98], [-10.24, 2.24, 26.19], [-10.24, 4.61, 26.22], [-8.38, 3.42, 27.82], [-8.39, 0.73, 28.83], [-10.24, 3.42, 29.78], [-10.24, 0.72, 30.84], [-8.37, 4.85, 32.37], [-8.33, 2.15, 32.27], [-4.71, 4.38, 56.67], [-0.8, 2.75, 56.3], [-3.04, 0.64, 56.3], [-4.71, 1.69, 54.89], [-1.92, 4.39, 54.91], [-3.33, 3.06, 53.53], [-0.51, 0.33, 53.53], [-4.72, 4.38, 51.94], [-1.92, 1.69, 51.94], [-0.52, 3.03, 50.35], [-3.32, 0.35, 50.35], [-4.71, 1.69, 49.0], [-1.92, 4.38, 49.0], [-3.32, 3.04, 47.66], [-0.53, 0.35, 47.66], [-4.72, 4.38, 46.06], [-1.92, 1.69, 46.06], [-0.52, 3.03, 44.47], [-3.32, 0.35, 44.47], [-4.71, 1.69, 43.12], [-1.92, 4.38, 43.12], [-3.32, 3.04, 41.78], [-0.53, 0.35, 41.78], [-4.71, 4.38, 40.14], [-1.95, 1.66, 40.19], [-0.56, 3.01, 38.64], [-3.32, 0.37, 38.54], [-4.71, 1.7, 37.12], [-1.92, 4.35, 37.24], [-3.47, 3.26, 35.78], [-0.2, 0.06, 35.94], [-1.7, 1.76, 34.93], [-10.29, 4.38, 56.67], [-6.38, 2.75, 56.3], [-8.63, 0.64, 56.3], [-10.3, 1.69, 54.89], [-7.5, 4.39, 54.91], [-8.91, 3.06, 53.53], [-6.1, 0.33, 53.53], [-10.3, 4.38, 51.94], [-7.51, 1.69, 51.94], [-6.11, 3.03, 50.35], [-8.9, 0.35, 50.35], [-10.3, 1.69, 49.0], [-7.5, 4.38, 49.0], [-8.9, 3.04, 47.66], [-6.11, 0.35, 47.66], [-10.3, 4.38, 46.06], [-7.51, 1.69, 46.06], [-6.11, 3.03, 44.47], [-8.9, 0.35, 44.47], [-10.3, 1.69, 43.12], [-7.5, 4.38, 43.12], [-8.9, 3.04, 41.78], [-6.11, 0.35, 41.78], [-10.3, 4.38, 40.17], [-7.47, 1.72, 40.19], [-6.11, 3.02, 38.54], [-8.86, 0.37, 38.64], [-10.29, 1.69, 37.32], [-7.52, 4.41, 37.23], [-9.23, 3.31, 35.94], [-5.96, 0.13, 35.78], [-7.71, 1.64, 34.87]], "largest_force_eV_per_A": 0.019}, "notes_on_the_results": {"warnings": ["AlInP₂'s bare levels, and so the dipole, are those of its partly filled plane, and may be far from a real surface's. So may the line-up, where the crystals hardly bond.", "The joined cell has next to no gap in r²SCAN, so the offsets depend on how the states there are filled."]}, "run_times": ["structure search with the learned potential PET-MAD and D3 (136 atoms): 401 s on 16 vCPUs (AMD EPYC).", "r²SCAN+rVV10 potentials and edges of a bulk crystal in our DFT code, 2 runs (4 to 8 atoms): 5 to 6 s each on 16 vCPUs (AMD EPYC).", "HSE06 band edges of a bulk crystal in our DFT code, 2 runs (4 to 8 atoms): 7 to 15 s each on 16 vCPUs (AMD EPYC).", "r²SCAN+rVV10 relaxation of a slab in our DFT code, 3 runs (64 to 136 atoms): 60 to 484 s each on 16 vCPUs (AMD EPYC).", "r²SCAN+rVV10 single point of a slab in our DFT code, 3 runs (64 to 136 atoms): 32 to 174 s each on 16 vCPUs (AMD EPYC)."]}